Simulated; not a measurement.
{"series": "Adsorption of the hydrides of Si, P, S and Cl on a free monolayer of MoS₂, beyond DFT", "what_changes": "the element", "about": "These values are gathered from the members' own records, and the series may have further members that aren't given here. A pair of members is compared in the methods that have both. The methods disagree on it if two put it in opposite orders, each by more than any stated margin, and it's otherwise too close to tell if one is within that margin. Signs are counted likewise. A percentage is null where the mean size is within the margin. Agreement between methods doesn't show that they're right.", "quantities": [{"quantity": "adsorption energy, in eV", "methods_and_checks": ["Plane-wave PAW DFT, with one adsorbate in a periodic slab's cell. A learned potential proposed the poses, r²SCAN+rVV10 relaxed the best, and the other functionals took its lowest structure, which they relaxed again on metals and left as it was elsewhere, so another form may be lower in them. Each value is for the lowest structure found in which the adsorbate stays whole, counted from the clean slab and the free adsorbate, and is negative for binding. A member that reacted in every start, or in effect in its lowest structure, is missing. Reactions weren't searched for and no barrier was calculated, so a member with no remark on a lower product may be only metastable too. Members can also differ in their cell, as each one's coverage shows, and unlike surfaces in their slab's thickness and in how fully they're ended. The methods beyond DFT are single points on r²SCAN+rVV10's structures. The RPA takes the whole slab and PBEsol's orbitals, and rSE adds renormalised single excitations. A CCSD(T)-corrected value is RPA+rSE's on the slab, or failing that r²SCAN+rVV10's, plus CCSD(T)'s difference from it on a capped cluster."], "members": [{"member": "SiH4", "note": "0.7 per nm²; no bond to the surface; in r²SCAN+rVV10 its class is unchecked against measurements; in RPA+rSE its class is unchecked against measurements", "RPA+rSE": -0.18, "RPA": -0.15, "r²SCAN+rVV10": -0.18, "rev-vdW-DF2": -0.19, "RPBE-D3": -0.22, "HSE06-D3": -0.31, "ωB97M-V": -0.23}, {"member": "PH3", "note": "0.7 per nm²; no bond to the surface; in r²SCAN+rVV10 its class is unchecked against measurements; in RPA+rSE its class is unchecked against measurements", "RPA+rSE": -0.17, "RPA": -0.14, "r²SCAN+rVV10": -0.18, "rev-vdW-DF2": -0.19, "RPBE-D3": -0.2, "HSE06-D3": -0.29, "ωB97M-V": -0.22}, {"member": "H2S", "note": "0.7 per nm²; no bond to the surface; in r²SCAN+rVV10 its class is unchecked against measurements; in RPA+rSE its class is unchecked against measurements", "RPA+rSE": -0.17, "RPA": -0.11, "r²SCAN+rVV10": -0.16, "rev-vdW-DF2": -0.17, "RPBE-D3": -0.18, "HSE06-D3": -0.25, "ωB97M-V": -0.19}, {"member": "HCl", "note": "0.7 per nm²; hydrogen-bonded; in r²SCAN+rVV10 its class is unchecked against measurements; in RPA+rSE its class is unchecked against measurements", "RPA+rSE": -0.14, "RPA": -0.1, "r²SCAN+rVV10": -0.16, "rev-vdW-DF2": -0.16, "RPBE-D3": -0.19, "HSE06-D3": -0.23, "ωB97M-V": -0.16}], "agreement": {"margin": 0.05, "all methods": {"on_each_member's_sign": {"agree": 4, "disagree": 0}, "on_each_pair's_order": {"agree": 0, "disagree": 0, "too_close_to_tell": 6}}, "RPA against RPA+rSE": {"on_each_member's_sign": {"agree": 4, "disagree": 0}, "on_each_pair's_order": {"agree": 0, "disagree": 0, "too_close_to_tell": 6}, "mean_difference": 0.04, "mean_absolute_difference_as_percent_of_the_mean_size": 24.2, "mean_absolute_difference_in_changes_between_members_as_percent_of_their_mean_size": null}, "r²SCAN+rVV10 against RPA+rSE": {"on_each_member's_sign": {"agree": 4, "disagree": 0}, "on_each_pair's_order": {"agree": 0, "disagree": 0, "too_close_to_tell": 6}, "mean_difference": -0.005, "mean_absolute_difference_as_percent_of_the_mean_size": 6.1, "mean_absolute_difference_in_changes_between_members_as_percent_of_their_mean_size": null}, "rev-vdW-DF2 against RPA+rSE": {"on_each_member's_sign": {"agree": 4, "disagree": 0}, "on_each_pair's_order": {"agree": 0, "disagree": 0, "too_close_to_tell": 6}, "mean_difference": -0.0125, "mean_absolute_difference_as_percent_of_the_mean_size": 7.6, "mean_absolute_difference_in_changes_between_members_as_percent_of_their_mean_size": null}, "RPBE-D3 against RPA+rSE": {"on_each_member's_sign": {"agree": 4, "disagree": 0}, "on_each_pair's_order": {"agree": 0, "disagree": 0, "too_close_to_tell": 6}, "mean_difference": -0.0325, "mean_absolute_difference_as_percent_of_the_mean_size": 19.7, "mean_absolute_difference_in_changes_between_members_as_percent_of_their_mean_size": null}, "HSE06-D3 against RPA+rSE": {"on_each_member's_sign": {"agree": 4, "disagree": 0}, "on_each_pair's_order": {"agree": 0, "disagree": 0, "too_close_to_tell": 6}, "mean_difference": -0.105, "mean_absolute_difference_as_percent_of_the_mean_size": 63.6, "mean_absolute_difference_in_changes_between_members_as_percent_of_their_mean_size": null}, "ωB97M-V against RPA+rSE": {"on_each_member's_sign": {"agree": 4, "disagree": 0}, "on_each_pair's_order": {"agree": 0, "disagree": 0, "too_close_to_tell": 6}, "mean_difference": -0.035, "mean_absolute_difference_as_percent_of_the_mean_size": 21.2, "mean_absolute_difference_in_changes_between_members_as_percent_of_their_mean_size": null}}}]}